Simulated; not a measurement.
{"formula": "La2AlSi2", "space_group": "Pbam", "property": "orbital make-up of the electronic states", "method": {"name": "r²SCAN, with Löwdin's projections of the states", "program": "our DFT code", "known_error": "In our tests on 61 crystals, our DFT code and VASP agreed within 0.05 eV on a centre and 1 point on a share nine times in ten, but another choice of orbitals often changes a share by 10 to 60% of itself, and typically moves a centre by 0.1 eV, or by 0.3 for an early metal's d and 0.7 for a metal's p."}, "notes": ["Our DFT code projects the states on free atoms' orbitals, made orthogonal by Löwdin's method, and our own script averages over energy, so counts and shares are approximate.", "A shell's centre is the mean energy of the middle 80% of its filled states, over all its element's atoms, and its marks are the means around their 10% and 90% points. Its count includes its share of the bonds, so a formally empty shell has one too.", "Energies are from the Fermi level, and states are counted down to −12 eV, or −17 for La 5d, Al 3p and Si 3p. A shell may have gaps between its marks, so its centre is a mean and needn't be a level. Weight in a distant band can pull a mark far out, and the centre too.", "Densities of states are of both spins, and are converged to about 5%, except beside narrow peaks and in dips. Those at the Fermi level are averaged over about 0.1 eV, so beside a steep edge they take in its tail.", "The rest of the states lies in shells that aren't named, such as most elements' outer s, or in no orbital, as between the atoms. Most metals' empty p shells aren't projected on, so their neighbours' counts and shares take in part of that weight.", "The d shell of La is wide enough to take in part of the neighbours' states, so its weight in the filled states and at the Fermi level can be too high.", "The f shell of La is empty in the free atom, so its count is mixed in from other states, and its weight in the filled states and at the Fermi level depends much on the projection."], "caution": "The crystal's structure or ground state is in some doubt; see the notes after the results.", "structure": {"cell": {"a": 7.298, "b": 14.616, "c": 4.532}, "sites": [["La", "4g", 0.1021, 0.2181, 0], ["La", "4g", 0.2388, 0.4671, 0], ["Al", "4h", 0.0771, 0.6333, 0.5], ["Si", "4h", 0.054, 0.0767, 0.5], ["Si", "4h", 0.1927, 0.8144, 0.5]], "relaxed_in": "r²SCAN", "starting_structure": "a guess, made by putting other elements into another crystal's structure, and relaxing or resizing it with learned potentials"}, "values": {"filled_shells": {"La 5d": {"electrons_per_atom": 2.3, "centre_eV": -2.21, "lower_mark_eV": -6.8, "upper_mark_eV": -0.4}, "La 4f": {"electrons_per_atom": 0.2, "centre_eV": -1.61, "lower_mark_eV": -4.9, "upper_mark_eV": -0.2}, "Al 3p": {"electrons_per_atom": 1.9, "centre_eV": -2.29, "lower_mark_eV": -6.5, "upper_mark_eV": -0.7}, "Si 3p": {"electrons_per_atom": 2.8, "centre_eV": -2.97, "lower_mark_eV": -6.7, "upper_mark_eV": -1.1}}, "states_at_the_fermi_level_per_eV_per_atom": 0.39, "mean_states_per_eV_per_atom_in_ranges_from_the_fermi_level": {"−1.5 to 0 eV": 0.55, "−0.3 to 0 eV": 0.47, "0 to 0.3 eV": 0.4, "0 to 1.5 eV": 0.63}, "shares_at_the_fermi_level_percent": {"La 5d": 50, "Si 3p": 15, "Al 3p": 11, "La 4f": 8, "the rest": 17}, "states_at_the_fermi_level_per_eV_per_atom_of_its_element": {"La 5d": 0.49, "La 4f": 0.082, "Al 3p": 0.21, "Si 3p": 0.14}}, "ground_state": {"method": "r²SCAN", "program": "our DFT code", "energy_above_hull_meV_per_atom": 98, "magnetic_order": "none"}, "notes_on_the_results": {"notes": ["Within 1.5 eV of the Fermi level the density of states, per eV and atom and averaged over about 0.1 eV, is highest (1.05) at the upper end of that range. Within 1.5 eV of the Fermi level it is lowest (0.37) at +0.05 eV.", "The remaining notes are on the crystal's structure and ground state.", "Another structure of this formula, one built by analogy with a form of Y₂AlSi₂, in space group Immm, lies 10 meV per atom below the crystal."]}, "run_times": {"this_property": ["Our DFT code, r²SCAN single point with density of states (20 atoms, 120 k-points, 675-point k-mesh for the density of states): 69 s on 16 vCPUs (Intel Xeon)."]}}